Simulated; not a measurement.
{"material": "Fm-3m Ag(111) on Fd-3m Ca₂Ta₂O₇(110)", "family": "metals on semiconductors and insulators", "design": {"substrate": "Ca2Ta2O7", "film": "Ag", "fit": 1}, "method": "One abrupt interface between two stoichiometric slabs in vacuum, at 0 K, with the film strained to the substrate. Indices are on the axes of each space group's standard setting. Each crystal was relaxed beforehand in r²SCAN+rVV10 in VASP. The learned potential PET-MAD ranked its faces and endings, and with D3 chose the arrangement, and but for magnetic metals and some other magnets set the film's thinning and inner displacements and each slab's far face, which DFT holds as they are. r²SCAN+rVV10 in our DFT code (PAW, 480 eV, dipole correction) relaxed up to 6 Å on each side of the interface, and the same atoms of each slab alone, for up to three pairs of endings. The values are those of the pair with the highest work of separation less the cost of its two cuts, which is the potential's less what the bare slabs gain in DFT. Band edges are those of the unstrained bulk crystals in HSE06, plus any spin–orbit shift from r²SCAN in VASP, lined up by the atoms' potentials in each slab's middle, and followed to the interface along any field there.", "check_against_measurements": {"summary": "The barriers were compared with published measurements on 249 pairs, whatever face was measured and with a pair's two barriers related by its measured gap, and were 0.45 eV off for electrons and 0.53 for holes (root mean square), with the largest misses on wide gaps. Their differences between two substrates under one metal beat predicting none, though for electrons only narrowly without the gaps of over 5 eV, but those between two metals on one substrate didn't: they were 0.44 eV off against 0.38, though 70% of those measured at 0.2 eV or more had the right sign. The works were compared with those of 62 pairs, mostly from liquid drops on ceramics or glass and then raised by 28% (the median by which the solid metals' calculated surface energies exceed their liquids' measured surface tensions), and were 0.76 J/m² too high on average, most of all on nitrides, SiC and diamond, and their differences were worse than predicting none (1.04 against 0.54 J/m²). The dipole is unchecked. Where two metals' barriers were calculated to differ by 0.65 eV or more, the measured difference was typically a third of that, so a ranking of metals is the calculation's, and may not hold in real contacts. The 25 electron barriers that were calculated at 0.6 eV or less, with 1.5 eV or more for holes, were 0.5 eV too low on average. About a fifth of the library was added after this comparison: most of its magnets, ordered alloys and semimetals, every crystal of over 24 atoms, and those with Pr, Nd or a noble gas. Eleven electron barriers with those metals, seven of them Cr's, were then 0.77 eV off, or 0.43 without Cr on BN, which was 2.2 eV too low. Three more were stopped unfinished.", "properties": {"electron barrier": {"bar": "missed, with an error in a change of substrate of 0.63 eV, against a bar of 0.40 and 1.31 for predicting no change", "least_change_taken_as_resolved": "0.65 eV"}, "hole barrier": {"bar": "missed, with an error in a change of substrate of 0.80 eV, against a bar of 0.40 and 1.71 for predicting no change", "least_change_taken_as_resolved": "0.8 eV"}}, "failed": {"a barrier's change between two metals on one substrate": "an error of 0.44 eV, against a bar of 0.40 and 0.38 for predicting no change", "work of separation": "an error in a change of 1.04 J/m², against a bar of 0.45 and 0.54 for predicting no change"}}, "warnings": ["Nothing tests how far the two crystals would react in time, or whether this interface could be grown. Other faces, endings or oxygen contents can give very different values."], "caution": "Some of these results are doubtful; see the notes after them.", "substrate": {"formula": "Ca2Ta2O7", "space_group": "Fd-3m", "lattice_lengths_A": [10.412, 10.412, 10.412], "face": "(110)", "cells_in_the_ending": 1, "outer_planes_before_relaxing": "O₂, CaTa at 0.4 Å, O₂ at 0.8 Å, Ca₂Ta₂O₆ at 2.3 Å (the cut goes through a plane of O₄, and leaves it partly filled, with O₂)", "on_the_relaxed_bare_face": "each element's outermost atom lies at a depth of 0.0 Å for O, 0.5 Å for Ca and 0.5 Å for Ta", "hse06_gap_eV": 3.71, "r2scan_rvv10_gap_without_spin_orbit_coupling_eV": 2.78, "spin_orbit_coupling_included": true, "bare_ionisation_energy_eV": 6.14, "bare_electron_affinity_eV": 2.43}, "film": {"formula": "Ag", "space_group": "Fm-3m", "lattice_lengths_A": [4.083, 4.083, 4.083], "face": "(111)", "cells_in_the_ending": 1, "outer_planes_before_relaxing": "Ag, Ag at 2.4 Å", "note": "The lattice lengths are the unstrained crystal's, and the bare levels the strained film's.", "bare_work_function_eV": 4.57}, "fit": "11 cells of Ag(111) on 1 of Ca₂Ta₂O₇(110), with [2-31] along [1-10], in 76.7 Å² and 165 atoms; the film is strained by +1.5% and −4.8% in the plane and +1.5% along its normal", "values": {"electron_barrier_eV": 1.64, "hole_barrier_eV": 2.07, "work_of_separation_J_per_m2": 0.48, "shortest_distance_across_A": 2.34, "interface_dipole_eV": 0.5}, "standard_errors": {}, "definitions": {"electron_barrier_eV": "The substrate's conduction edge less the Fermi level.", "hole_barrier_eV": "The Fermi level less the substrate's valence edge.", "work_of_separation_J_per_m2": "The energy to part the interface into two relaxed slabs, with the film still strained.", "shortest_distance_across_A": "The shortest distance between an atom of the substrate and one of the film.", "interface_dipole_eV": "How far joining raises the film's levels against the substrate's, from where a common vacuum level puts them."}, "search": ["the learned potential PET-MAD, with D3's dispersion, relaxed 32 placings, and has a work of separation of 0.52 J/m² for this one", "Ca₂Ta₂O₇ ends, before relaxing and in one cell of its face, in O₂, CaTa at 0.4 Å, O₂ at 0.8 Å, Ca₂Ta₂O₆ at 2.3 Å (the cut goes through a plane of O₄, and leaves it partly filled, with O₂)"], "other_endings": [], "bonding": "shortest distance across 2.34 Å (Ag–O, the film's atom first); contacts within 1.17 times their covalent radii and 0.7 Å of both atoms' shortest: Ag–O 2.6 per nm² at 2.34–2.41 Å, Ag–Ca 1.3 per nm² at 3.04 Å, Ag–Ta 2.6 per nm² at 3.06–3.07 Å", "structure": {"cell_A": [[7.362, 0.0, 0.0], [0.0, 10.412, 0.0], [0.0, 0.0, 44.8]], "symbols": "O O Ca Ta O O Ca Ca Ta Ta O O O O O O O O O O Ca Ca Ta Ta O O O O Ca Ca Ta Ta O O O O O O O O O O Ca Ca Ta Ta O O O O Ca Ca Ta Ta O O O O O O O O O O Ca Ca Ta Ta O O O O Ca Ca Ta Ta O O O O O O O O O O Ca Ca Ta Ta O O O O Ca Ca Ta Ta O O O O O O O O Ca Ta O O Ag Ag Ag Ag Ag Ag Ag Ag Ag Ag Ag Ag Ag Ag Ag Ag Ag Ag Ag Ag Ag Ag Ag Ag Ag Ag Ag Ag Ag Ag Ag Ag Ag Ag Ag Ag Ag Ag Ag Ag Ag Ag Ag Ag Ag Ag Ag Ag Ag Ag Ag Ag Ag Ag Ag", "substrate_atoms": 110, "positions_from_the_learned_potential_A": [[5.86, 2.85, 6.95], [1.5, 2.85, 6.95], [3.67, 3.96, 7.45], [7.36, 3.8, 7.44], [1.37, 5.4, 7.7], [6.0, 5.41, 7.7], [1.88, 1.3, 9.07], [5.48, 1.3, 9.07], [1.76, 6.42, 9.26], [5.6, 6.42, 9.26], [3.68, 2.78, 9.21], [7.36, 0.31, 9.4], [0.0, 7.27, 9.17], [3.68, 6.17, 8.86], [7.36, 3.28, 9.24], [3.68, 10.11, 9.2], [1.47, 5.22, 10.64], [2.26, 7.92, 10.41], [5.11, 7.92, 10.41], [5.89, 5.22, 10.64], [0.0, 9.18, 10.95], [3.68, 3.78, 11.17], [7.36, 3.82, 11.12], [3.68, 9.24, 10.82], [5.91, 2.67, 11.46], [5.1, 0.05, 11.48], [2.25, 0.04, 11.48], [1.45, 2.67, 11.46], [5.52, 6.51, 12.88], [1.84, 6.51, 12.88], [5.52, 1.3, 12.88], [1.84, 1.3, 12.88], [0.0, 7.81, 12.88], [3.68, 5.21, 12.88], [3.68, 2.01, 12.88], [0.0, 0.59, 12.88], [3.68, 8.4, 12.88], [0.0, 4.61, 12.88], [5.1, 0.0, 14.3], [5.94, 2.6, 14.3], [1.42, 2.6, 14.3], [2.26, 0.0, 14.3], [3.68, 3.9, 14.72], [0.0, 9.11, 14.72], [3.68, 9.11, 14.72], [0.0, 3.9, 14.72], [2.26, 7.81, 15.14], [1.42, 5.21, 15.14], [5.94, 5.21, 15.14], [5.1, 7.81, 15.14], [1.84, 1.3, 16.56], [5.52, 1.3, 16.56], [1.84, 6.51, 16.56], [5.52, 6.51, 16.56], [3.68, 2.6, 16.56], [0.0, 0.0, 16.56], [0.0, 7.21, 16.56], [3.68, 5.8, 16.56], [0.0, 3.2, 16.56], [3.68, 9.82, 16.56], [1.42, 5.21, 17.98], [2.26, 7.81, 17.98], [5.1, 7.81, 17.98], [5.94, 5.21, 17.98], [0.0, 9.11, 18.4], [3.68, 3.9, 18.4], [0.0, 3.9, 18.4], [3.68, 9.11, 18.4], [5.94, 2.6, 18.82], [5.1, 0.0, 18.82], [2.26, 0.0, 18.82], [1.42, 2.6, 18.82], [5.47, 6.65, 20.16], [1.89, 6.65, 20.16], [5.51, 1.25, 20.2], [1.86, 1.25, 20.21], [7.36, 7.88, 20.29], [3.68, 5.27, 20.2], [3.68, 2.05, 20.22], [0.0, 0.64, 20.23], [3.68, 8.47, 20.26], [0.0, 4.7, 20.23], [5.11, 0.05, 21.65], [5.92, 2.67, 21.61], [1.44, 2.66, 21.62], [2.25, 0.05, 21.66], [3.69, 3.81, 21.87], [7.36, 9.2, 22.21], [3.69, 9.27, 22.34], [7.36, 3.83, 21.93], [2.26, 7.94, 22.72], [1.49, 5.24, 22.45], [5.87, 5.24, 22.44], [5.11, 7.95, 22.73], [1.89, 1.34, 23.98], [5.49, 1.34, 24.02], [1.76, 6.42, 23.83], [5.61, 6.42, 23.83], [3.7, 2.82, 23.84], [0.0, 0.33, 23.75], [0.0, 7.25, 23.98], [3.68, 6.2, 24.26], [7.34, 3.37, 23.85], [3.69, 10.14, 23.94], [1.4, 5.34, 25.37], [5.97, 5.36, 25.38], [3.67, 4.04, 25.57], [0.01, 3.81, 25.67], [5.88, 2.75, 26.09], [1.5, 2.72, 26.0], [6.74, 9.16, 37.85], [5.12, 8.87, 35.45], [5.5, 0.05, 33.08], [6.54, 9.21, 30.69], [4.9, 8.91, 28.25], [1.38, 0.64, 37.85], [7.13, 0.35, 35.45], [0.14, 1.94, 33.08], [1.19, 0.7, 30.65], [6.92, 0.37, 28.27], [4.06, 10.11, 37.85], [2.44, 9.81, 35.45], [2.82, 0.99, 33.08], [3.86, 10.14, 30.69], [2.24, 9.85, 28.24], [0.71, 3.48, 37.85], [6.46, 3.19, 35.45], [6.84, 4.78, 33.08], [0.53, 3.52, 30.69], [6.2, 3.25, 28.41], [3.39, 2.53, 37.85], [1.77, 2.24, 35.45], [2.15, 3.83, 33.08], [3.19, 2.56, 30.73], [1.57, 2.3, 28.28], [6.07, 1.59, 37.85], [4.45, 1.29, 35.45], [4.83, 2.89, 33.08], [5.87, 1.63, 30.71], [4.24, 1.32, 28.32], [0.04, 6.32, 37.85], [5.79, 6.03, 35.45], [6.17, 7.62, 33.08], [7.18, 6.4, 30.69], [5.58, 6.08, 28.17], [2.72, 5.37, 37.85], [1.1, 5.08, 35.45], [1.48, 6.67, 33.08], [2.49, 5.47, 30.78], [0.87, 5.17, 28.35], [5.4, 4.43, 37.85], [3.78, 4.13, 35.45], [4.16, 5.73, 33.08], [5.22, 4.49, 30.76], [3.54, 4.25, 28.55], [2.05, 8.21, 37.85], [0.43, 7.92, 35.45], [0.81, 9.51, 33.08], [1.85, 8.27, 30.67], [0.22, 7.98, 28.26], [4.73, 7.27, 37.85], [3.11, 6.97, 35.45], [3.49, 8.57, 33.08], [4.53, 7.31, 30.65], [2.9, 7.02, 28.23]], "relaxed_positions_A": [[5.86, 2.85, 6.95], [1.5, 2.85, 6.95], [3.67, 3.96, 7.45], [7.36, 3.8, 7.44], [1.37, 5.4, 7.7], [6.0, 5.41, 7.7], [1.88, 1.3, 9.07], [5.48, 1.3, 9.07], [1.76, 6.42, 9.26], [5.6, 6.42, 9.26], [3.68, 2.78, 9.21], [7.36, 0.31, 9.4], [0.0, 7.27, 9.17], [3.68, 6.17, 8.86], [7.36, 3.28, 9.24], [3.68, 10.11, 9.2], [1.47, 5.22, 10.64], [2.26, 7.92, 10.41], [5.11, 7.92, 10.41], [5.89, 5.22, 10.64], [0.0, 9.18, 10.95], [3.68, 3.78, 11.17], [7.36, 3.82, 11.12], [3.68, 9.24, 10.82], [5.91, 2.67, 11.46], [5.1, 0.05, 11.48], [2.25, 0.04, 11.48], [1.45, 2.67, 11.46], [5.52, 6.51, 12.88], [1.84, 6.51, 12.88], [5.52, 1.3, 12.88], [1.84, 1.3, 12.88], [0.0, 7.81, 12.88], [3.68, 5.21, 12.88], [3.68, 2.01, 12.88], [0.0, 0.59, 12.88], [3.68, 8.4, 12.88], [0.0, 4.61, 12.88], [5.1, 0.0, 14.3], [5.94, 2.6, 14.3], [1.42, 2.6, 14.3], [2.26, 0.0, 14.3], [3.68, 3.9, 14.72], [0.0, 9.11, 14.72], [3.68, 9.11, 14.72], [0.0, 3.9, 14.72], [2.26, 7.81, 15.14], [1.42, 5.21, 15.14], [5.94, 5.21, 15.14], [5.1, 7.81, 15.14], [1.84, 1.3, 16.56], [5.52, 1.3, 16.56], [1.84, 6.51, 16.56], [5.52, 6.51, 16.56], [3.68, 2.6, 16.56], [0.0, 0.0, 16.56], [0.0, 7.21, 16.56], [3.68, 5.8, 16.56], [0.0, 3.2, 16.56], [3.68, 9.82, 16.56], [1.42, 5.21, 17.98], [2.26, 7.81, 17.98], [5.1, 7.81, 17.98], [5.94, 5.21, 17.98], [0.0, 9.11, 18.4], [3.68, 3.9, 18.4], [0.0, 3.9, 18.4], [3.68, 9.11, 18.4], [5.94, 2.6, 18.82], [5.1, 0.0, 18.82], [2.26, 0.0, 18.82], [1.42, 2.6, 18.82], [5.47, 6.65, 20.2], [1.89, 6.65, 20.2], [5.51, 1.25, 20.22], [1.85, 1.25, 20.22], [7.36, 7.86, 20.27], [3.68, 5.26, 20.2], [3.68, 2.03, 20.22], [0.0, 0.63, 20.22], [3.68, 8.47, 20.25], [-0.0, 4.67, 20.23], [5.11, 0.04, 21.65], [5.93, 2.65, 21.62], [1.44, 2.65, 21.63], [2.26, 0.04, 21.65], [3.68, 3.81, 21.88], [7.36, 9.18, 22.2], [3.69, 9.25, 22.34], [7.36, 3.82, 21.97], [2.25, 7.92, 22.67], [1.49, 5.24, 22.45], [5.88, 5.24, 22.45], [5.11, 7.92, 22.68], [1.88, 1.33, 23.99], [5.5, 1.33, 24.01], [1.76, 6.42, 23.83], [5.61, 6.42, 23.84], [3.69, 2.81, 23.84], [0.0, 0.31, 23.72], [0.0, 7.25, 23.97], [3.68, 6.19, 24.23], [7.35, 3.36, 23.86], [3.68, 10.11, 23.95], [1.4, 5.31, 25.34], [5.97, 5.33, 25.35], [3.69, 4.03, 25.56], [0.02, 3.78, 25.71], [5.88, 2.73, 26.08], [1.5, 2.69, 26.04], [6.77, 9.14, 37.91], [5.15, 8.84, 35.51], [5.53, 0.03, 33.14], [6.48, 9.18, 30.74], [4.8, 8.87, 28.31], [1.41, 0.62, 37.91], [7.16, 0.33, 35.51], [0.17, 1.92, 33.14], [1.14, 0.65, 30.72], [6.82, 0.32, 28.33], [4.09, 10.09, 37.91], [2.47, 9.79, 35.51], [2.85, 0.97, 33.14], [3.81, 10.1, 30.76], [2.14, 9.8, 28.31], [0.74, 3.46, 37.91], [6.49, 3.17, 35.51], [6.87, 4.76, 33.14], [0.48, 3.49, 30.73], [6.11, 3.21, 28.43], [3.42, 2.51, 37.91], [1.8, 2.22, 35.51], [2.18, 3.81, 33.14], [3.15, 2.53, 30.78], [1.48, 2.23, 28.33], [6.1, 1.57, 37.91], [4.48, 1.27, 35.51], [4.86, 2.87, 33.14], [5.83, 1.59, 30.75], [4.14, 1.27, 28.39], [0.07, 6.3, 37.91], [5.82, 6.01, 35.51], [6.2, 7.6, 33.14], [7.14, 6.36, 30.74], [5.47, 6.04, 28.25], [2.75, 5.35, 37.91], [1.13, 5.06, 35.51], [1.51, 6.65, 33.14], [2.44, 5.43, 30.82], [0.76, 5.12, 28.37], [5.43, 4.41, 37.91], [3.81, 4.11, 35.51], [4.19, 5.71, 33.14], [5.17, 4.46, 30.8], [3.44, 4.19, 28.58], [2.08, 8.19, 37.91], [0.46, 7.9, 35.51], [0.84, 9.49, 33.14], [1.8, 8.24, 30.74], [0.12, 7.94, 28.33], [4.76, 7.25, 37.91], [3.14, 6.95, 35.51], [3.52, 8.55, 33.14], [4.48, 7.28, 30.71], [2.8, 6.98, 28.35]], "largest_force_eV_per_A": 0.045}, "notes_on_the_results": {"known_limit": "Against measurements of liquid metals on crystals with a gap, this method's works of separation did worse than predicting no change. They are those of ideal, clean faces, and can be many times the measured ones, above all on diamond, SiC and nitrides. Our DFT code often warns that a k-mesh, which is shifted off Γ, lacks the crystal's symmetry. For 107 bulk crystals with that warning, the HSE06 gaps were within 0.1 eV of VASP's. Its effect on the slabs is untested. ", "warnings": ["Ca₂Ta₂O₇'s bare levels, and so the dipole, are those of its partly filled plane, and may be far from a real surface's. So may the line-up, where the crystals hardly bond."]}, "run_times": ["structure search with the learned potential PET-MAD and D3 (165 atoms): 390 s on 16 vCPUs (AMD EPYC).", "r²SCAN+rVV10 potentials and edges of a bulk crystal in our DFT code (22 atoms): 8 s on 16 vCPUs (AMD EPYC).", "HSE06 band edges of a bulk crystal in our DFT code (22 atoms): 15 s on 60 vCPUs (Intel Xeon).", "r²SCAN+rVV10 relaxation of a slab in our DFT code, 3 runs (55 to 165 atoms): 42 to 1,228 s each on 16 vCPUs (AMD EPYC, Intel Xeon).", "r²SCAN+rVV10 single point of a slab in our DFT code, 3 runs (55 to 165 atoms): 78 to 658 s each on 16 vCPUs (AMD EPYC)."]}